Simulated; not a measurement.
{"series": "Local modes of C_S–Re_Mo in bulk 2H-MoS₂, by charge", "what_changes": "the charge", "about": "These values are gathered from the members' own records, and the series may have further members that aren't given here. A pair of members is compared in the methods that have both. The methods disagree on it if two put it in opposite orders, each by more than any stated margin, and it's otherwise too close to tell if one is within that margin. Signs are counted likewise. A percentage is null where the mean size is within the margin. Agreement between methods doesn't show that they're right.", "quantities": [{"quantity": "the harmonic wavenumber of the highest local vibrational mode of the defect's light atoms and their neighbours, in cm⁻¹", "methods_and_checks": ["Plane-wave PAW DFT in VASP, by finite displacements, in cells of 64 to 224 sites. Each method relaxes the defect itself, on one fixed lattice. A mode counts as local only outside the host's phonon bands, so a defect with none may still vibrate faster than one whose mode lies in a gap between them. Another method's value is for the mode that is highest in r²SCAN, though it may not be that method's own highest. It's r²SCAN's value times their ratio, which may be from a smaller cell or fewer k-points. A small v is a vacancy. For modes of heavier atoms, r²SCAN passed a check against 45 measured lines in semiconductors, with none in an oxide. It found no mode for one. Its harmonic values of the rest were 2.0% off on average and 9% at worst, and its changes between defects in one host were 8% off, with the right sign in 269 of the 270 that were over 3%. HSE06 was about 2% off, and PBEsol and RPBE 3 to 4% too low."], "members": [{"member": "-1", "note": "In r²SCAN it lies 33% above the host's phonon bands. The light atom with the largest share is C (94%), which is nearest to Re at 1.98 Å and Mo at 2.05 Å.", "r²SCAN": 633.0, "HSE06": 649.0, "PBEsol": 632.0, "RPBE": 620.0}, {"member": "0", "note": "In r²SCAN it lies 26% above the host's phonon bands. The light atom with the largest share is C (94%), which is nearest to Re at 2.03 Å and Mo at 2.05 Å.", "r²SCAN": 601.0, "HSE06": 606.0, "PBEsol": 602.0, "RPBE": 593.0}, {"member": "+1", "note": "In r²SCAN it lies 34% above the host's phonon bands. The light atom with the largest share is C (94%), which is nearest to Re at 2.00 Å and Mo at 2.02 Å.", "r²SCAN": 635.0, "HSE06": 648.0, "PBEsol": 629.0, "RPBE": 622.0}], "agreement": {"margin": 10.0, "all methods": {"on_each_member's_sign": {"agree": 3, "disagree": 0}, "on_each_pair's_order": {"agree": 2, "disagree": 0, "too_close_to_tell": 1}}, "HSE06 against r²SCAN": {"on_each_member's_sign": {"agree": 3, "disagree": 0}, "on_each_pair's_order": {"agree": 2, "disagree": 0, "too_close_to_tell": 1}, "mean_difference": 11.3, "mean_absolute_difference_as_percent_of_the_mean_size": 1.8, "mean_absolute_difference_in_changes_between_members_as_percent_of_their_mean_size": 32.4}, "PBEsol against r²SCAN": {"on_each_member's_sign": {"agree": 3, "disagree": 0}, "on_each_pair's_order": {"agree": 2, "disagree": 0, "too_close_to_tell": 1}, "mean_difference": -2.0, "mean_absolute_difference_as_percent_of_the_mean_size": 0.4, "mean_absolute_difference_in_changes_between_members_as_percent_of_their_mean_size": 20.6}, "RPBE against r²SCAN": {"on_each_member's_sign": {"agree": 3, "disagree": 0}, "on_each_pair's_order": {"agree": 2, "disagree": 0, "too_close_to_tell": 1}, "mean_difference": -11.3, "mean_absolute_difference_as_percent_of_the_mean_size": 1.8, "mean_absolute_difference_in_changes_between_members_as_percent_of_their_mean_size": 14.7}}}]}